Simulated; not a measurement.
{"series": "Guests on Cd's site in Mg3CdTe4 (P-43m)", "what_changes": "the guest", "about": "These values are gathered from the members' own records, and the series may have further members that aren't given here. A pair of members is compared in the methods that have both. The methods disagree on it if two put it in opposite orders, each by more than any stated margin, and it's otherwise too close to tell if one is within that margin. Signs are counted likewise. A percentage is null where the mean size is within the margin. Agreement between methods doesn't show that they're right.", "quantities": [{"quantity": "the donor level, at which it stops being positive, in eV below the conduction-band bottom", "methods_and_checks": ["Each member is one guest atom in a supercell at one k-point, corrected for the cell's size, and usually by a larger cell in r²SCAN, which in narrow gaps has four. With VASP its structures were searched for in PBEsol and relaxed in r²SCAN, with rVV10 where that is named. The hybrids HSE06 and DD-RSH-CAM, in our DFT code, start mainly from those and from each other's, and r²SCAN's levels are set against HSE06's band edges, so the three aren't independent. Spin–orbit coupling is left out. Where an element has several sites, members may be on different ones. A value that isn't settled is left out, and the members' own records have further doubts. On 104 measured levels r²SCAN was 14% of the gap off on average, which passed our mark. It missed on 3d metals on a site and in Ge. On 105 measured levels HSE06 was 13% of the gap off on average, which passed our mark. It missed on 3d metals on a site, on interstitials and in Ge. On 98 measured levels DD-RSH-CAM was 16% of the gap off on average, which passed our mark. It missed on 3d metals on a site, on interstitials, in Ge, on single acceptors, on interstitial hydrogen and on 3d metals. The tests of the method as it's run here weren't blind: the calculation, and our rules for which values count, were refined after results on those cases had been seen, though nothing was fitted to them. In earlier blind tests against measurement, all three passed our mark on hydrogen and missed it on single donors, and r²SCAN passed it on 3d metals and missed it on single acceptors. A level in the gap is never negative, so the tally of signs says nothing here."], "members": [{"member": "Li", "note": "It is (+1/−1) in HSE06 and DD-RSH-CAM. None is counted, though there may be one, in r²SCAN+rVV10.", "HSE06": 2.48, "DD-RSH-CAM": 2.79}, {"member": "Be", "note": "It is (+2/0) in DD-RSH-CAM. None was found in r²SCAN+rVV10 and HSE06.", "DD-RSH-CAM": 3.22}, {"member": "B", "note": "It is (+1/−1) in HSE06 and DD-RSH-CAM. It isn't settled in r²SCAN+rVV10.", "HSE06": 0.43, "DD-RSH-CAM": 0.71}, {"member": "C", "r²SCAN+rVV10": 1.83, "HSE06": 1.73, "DD-RSH-CAM": 2.07}, {"member": "Na", "note": "None is counted, though there may be one, in r²SCAN+rVV10.", "HSE06": 2.65, "DD-RSH-CAM": 2.94}, {"member": "Al", "note": "It is (+1/−1) in HSE06 and DD-RSH-CAM. It isn't settled in r²SCAN+rVV10.", "HSE06": 0.17, "DD-RSH-CAM": 0.42}, {"member": "Si", "r²SCAN+rVV10": 1.28, "HSE06": 1.31, "DD-RSH-CAM": 1.59}, {"member": "P", "r²SCAN+rVV10": 1.24, "HSE06": 1.24, "DD-RSH-CAM": 1.56}, {"member": "K", "note": "None is counted, though there may be one, in r²SCAN+rVV10.", "HSE06": 2.7, "DD-RSH-CAM": 3.04}, {"member": "Ca", "note": "None was found in each method."}, {"member": "Sc", "note": "It rests on a trapped carrier's orbital in r²SCAN+rVV10.", "r²SCAN+rVV10": 0.86, "HSE06": 0.61, "DD-RSH-CAM": 0.93}, {"member": "Ti", "r²SCAN+rVV10": 1.48, "HSE06": 1.68, "DD-RSH-CAM": 2.3}, {"member": "V", "r²SCAN+rVV10": 1.55, "HSE06": 1.84, "DD-RSH-CAM": 2.6}, {"member": "Cr", "r²SCAN+rVV10": 2.09, "HSE06": 2.47, "DD-RSH-CAM": 3.31}, {"member": "Mn", "note": "None was found in each method."}, {"member": "Fe", "r²SCAN+rVV10": 1.98, "HSE06": 2.55, "DD-RSH-CAM": 3.12}, {"member": "Co", "note": "None was found in HSE06 and DD-RSH-CAM.", "r²SCAN+rVV10": 2.73}, {"member": "Ni", "note": "None was found in HSE06 and DD-RSH-CAM.", "r²SCAN+rVV10": 2.43}, {"member": "Cu", "note": "It isn't settled in DD-RSH-CAM.", "r²SCAN+rVV10": 2.49, "HSE06": 2.74}, {"member": "Zn", "note": "It is (+2/0) in DD-RSH-CAM. None was found in r²SCAN+rVV10 and HSE06.", "DD-RSH-CAM": 3.3}, {"member": "Ga", "note": "It isn't settled in r²SCAN+rVV10.", "HSE06": 0.67, "DD-RSH-CAM": 0.86}, {"member": "Ge", "r²SCAN+rVV10": 1.68, "HSE06": 1.71, "DD-RSH-CAM": 1.95}, {"member": "As", "r²SCAN+rVV10": 1.13, "HSE06": 1.14, "DD-RSH-CAM": 1.46}, {"member": "Y", "note": "A hydrogen-like model gives it in HSE06. It rests on a trapped carrier's orbital in r²SCAN+rVV10.", "r²SCAN+rVV10": 0.18, "HSE06": 0.04, "DD-RSH-CAM": 0.23}, {"member": "Zr", "r²SCAN+rVV10": 0.8, "HSE06": 0.82, "DD-RSH-CAM": 1.18}, {"member": "Nb", "r²SCAN+rVV10": 0.8, "HSE06": 0.9, "DD-RSH-CAM": 1.27}, {"member": "Mo", "r²SCAN+rVV10": 1.42, "HSE06": 1.61, "DD-RSH-CAM": 2.07}, {"member": "Ru", "r²SCAN+rVV10": 1.88, "HSE06": 2.16, "DD-RSH-CAM": 2.76}, {"member": "Rh", "r²SCAN+rVV10": 2.21, "HSE06": 2.44, "DD-RSH-CAM": 3.15}, {"member": "Pd", "r²SCAN+rVV10": 2.2, "HSE06": 2.38, "DD-RSH-CAM": 2.87}, {"member": "Ag", "note": "None is counted, though there may be one, in r²SCAN+rVV10 and HSE06. It isn't settled in DD-RSH-CAM."}, {"member": "In", "note": "It isn't settled in r²SCAN+rVV10.", "HSE06": 0.56, "DD-RSH-CAM": 0.77}, {"member": "Sn", "r²SCAN+rVV10": 1.46, "HSE06": 1.51, "DD-RSH-CAM": 1.76}, {"member": "Sb", "r²SCAN+rVV10": 1.07, "HSE06": 1.07, "DD-RSH-CAM": 1.38}, {"member": "Ce", "r²SCAN+rVV10": 0.31, "HSE06": 0.07, "DD-RSH-CAM": 0.38}, {"member": "Gd", "note": "A hydrogen-like model gives it in HSE06. It rests on a trapped carrier's orbital in r²SCAN+rVV10. Its 4f electrons are held in the core.", "r²SCAN+rVV10": 0.14, "HSE06": 0.04, "DD-RSH-CAM": 0.23}, {"member": "Er", "note": "A hydrogen-like model gives it in r²SCAN+rVV10 and HSE06. Its 4f electrons are held in the core.", "r²SCAN+rVV10": 0.04, "HSE06": 0.04, "DD-RSH-CAM": 0.2}, {"member": "Hf", "r²SCAN+rVV10": 0.46, "HSE06": 0.43, "DD-RSH-CAM": 0.77}, {"member": "Ta", "r²SCAN+rVV10": 0.53, "HSE06": 0.62, "DD-RSH-CAM": 0.95}, {"member": "W", "r²SCAN+rVV10": 1.09, "HSE06": 1.24, "DD-RSH-CAM": 1.64}, {"member": "Re", "r²SCAN+rVV10": 1.72, "HSE06": 1.88, "DD-RSH-CAM": 2.42}, {"member": "Ir", "r²SCAN+rVV10": 1.95, "HSE06": 2.1, "DD-RSH-CAM": 2.67}, {"member": "Pt", "r²SCAN+rVV10": 2.04, "HSE06": 2.18, "DD-RSH-CAM": 2.61}, {"member": "Au", "note": "None is counted, though there may be one, in r²SCAN+rVV10 and HSE06. It isn't settled in DD-RSH-CAM."}, {"member": "Pb", "r²SCAN+rVV10": 1.92, "HSE06": 1.98, "DD-RSH-CAM": 2.25}, {"member": "Bi", "r²SCAN+rVV10": 0.91, "HSE06": 0.91, "DD-RSH-CAM": 1.22}], "agreement": {"margin": 0.05, "all methods": {"on_each_member's_sign": {"agree": 35, "disagree": 0, "too_close_to_tell": 3}, "on_each_pair's_order": {"agree": 630, "disagree": 29, "too_close_to_tell": 37}}, "HSE06 against DD-RSH-CAM": {"on_each_member's_sign": {"agree": 34, "disagree": 0, "too_close_to_tell": 3}, "on_each_pair's_order": {"agree": 622, "disagree": 13, "too_close_to_tell": 31}, "mean_difference": -0.38, "mean_absolute_difference_as_percent_of_the_mean_size": 21.8, "mean_absolute_difference_in_changes_between_members_as_percent_of_their_mean_size": 16.1}, "r²SCAN+rVV10 against DD-RSH-CAM": {"on_each_member's_sign": {"agree": 29, "disagree": 0, "too_close_to_tell": 1}, "on_each_pair's_order": {"agree": 391, "disagree": 19, "too_close_to_tell": 25}, "mean_difference": -0.488, "mean_absolute_difference_as_percent_of_the_mean_size": 27.7, "mean_absolute_difference_in_changes_between_members_as_percent_of_their_mean_size": 34.4}}}, {"quantity": "the acceptor level, at which it turns negative, in eV above the valence-band top", "methods_and_checks": ["Each member is one guest atom in a supercell at one k-point, corrected for the cell's size, and usually by a larger cell in r²SCAN, which in narrow gaps has four. With VASP its structures were searched for in PBEsol and relaxed in r²SCAN, with rVV10 where that is named. The hybrids HSE06 and DD-RSH-CAM, in our DFT code, start mainly from those and from each other's, and r²SCAN's levels are set against HSE06's band edges, so the three aren't independent. Spin–orbit coupling is left out. Where an element has several sites, members may be on different ones. A value that isn't settled is left out, and the members' own records have further doubts. On 104 measured levels r²SCAN was 14% of the gap off on average, which passed our mark. It missed on 3d metals on a site and in Ge. On 105 measured levels HSE06 was 13% of the gap off on average, which passed our mark. It missed on 3d metals on a site, on interstitials and in Ge. On 98 measured levels DD-RSH-CAM was 16% of the gap off on average, which passed our mark. It missed on 3d metals on a site, on interstitials, in Ge, on single acceptors, on interstitial hydrogen and on 3d metals. The tests of the method as it's run here weren't blind: the calculation, and our rules for which values count, were refined after results on those cases had been seen, though nothing was fitted to them. In earlier blind tests against measurement, all three passed our mark on hydrogen and missed it on single donors, and r²SCAN passed it on 3d metals and missed it on single acceptors. A level in the gap is never negative, so the tally of signs says nothing here."], "members": [{"member": "Li", "note": "It is (+1/−1) in HSE06 and DD-RSH-CAM. It rests on a trapped carrier's orbital in r²SCAN+rVV10.", "r²SCAN+rVV10": 0.58, "HSE06": 0.27, "DD-RSH-CAM": 0.57}, {"member": "Be", "note": "None was found in r²SCAN+rVV10 and HSE06. None is counted, though there may be one, in DD-RSH-CAM."}, {"member": "B", "note": "It is (+1/−1) in HSE06 and DD-RSH-CAM. It isn't settled in r²SCAN+rVV10.", "HSE06": 2.32, "DD-RSH-CAM": 2.65}, {"member": "C", "r²SCAN+rVV10": 2.24, "HSE06": 2.14, "DD-RSH-CAM": 2.41}, {"member": "Na", "note": "It rests on a trapped carrier's orbital in r²SCAN+rVV10.", "r²SCAN+rVV10": 0.67, "HSE06": 0.31, "DD-RSH-CAM": 0.58}, {"member": "Al", "note": "It is (+1/−1) in HSE06 and DD-RSH-CAM. It isn't settled in r²SCAN+rVV10.", "HSE06": 2.58, "DD-RSH-CAM": 2.94}, {"member": "Si", "r²SCAN+rVV10": 2.68, "HSE06": 2.74, "DD-RSH-CAM": 3.07}, {"member": "P", "r²SCAN+rVV10": 1.56, "HSE06": 1.52, "DD-RSH-CAM": 1.89}, {"member": "K", "note": "It rests on a trapped carrier's orbital in r²SCAN+rVV10.", "r²SCAN+rVV10": 0.9, "HSE06": 0.54, "DD-RSH-CAM": 0.82}, {"member": "Ca", "note": "None was found in each method."}, {"member": "Sc", "note": "None is counted, though there may be one, in each method."}, {"member": "Ti", "note": "None was found in HSE06 and DD-RSH-CAM. None is counted, though there may be one, in r²SCAN+rVV10."}, {"member": "V", "note": "None was found in each method."}, {"member": "Cr", "r²SCAN+rVV10": 1.85, "HSE06": 1.88, "DD-RSH-CAM": 2.51}, {"member": "Mn", "note": "None was found in each method."}, {"member": "Fe", "note": "None was found in DD-RSH-CAM.", "r²SCAN+rVV10": 2.41, "HSE06": 2.59}, {"member": "Co", "note": "None was found in DD-RSH-CAM.", "r²SCAN+rVV10": 2.18, "HSE06": 2.29}, {"member": "Ni", "r²SCAN+rVV10": 1.83, "HSE06": 1.66, "DD-RSH-CAM": 3.18}, {"member": "Cu", "r²SCAN+rVV10": 0.89, "HSE06": 0.69, "DD-RSH-CAM": 1.57}, {"member": "Zn", "note": "None was found in r²SCAN+rVV10 and HSE06. None is counted, though there may be one, in DD-RSH-CAM."}, {"member": "Ga", "note": "It isn't settled in r²SCAN+rVV10.", "HSE06": 2.14, "DD-RSH-CAM": 2.52}, {"member": "Ge", "note": "None was found in r²SCAN+rVV10 and HSE06.", "DD-RSH-CAM": 3.24}, {"member": "As", "r²SCAN+rVV10": 2.05, "HSE06": 1.98, "DD-RSH-CAM": 2.31}, {"member": "Y", "note": "None is counted, though there may be one, in r²SCAN+rVV10 and HSE06.", "DD-RSH-CAM": 3.2}, {"member": "Zr", "note": "None is counted, though there may be one, in each method."}, {"member": "Nb", "note": "None was found in r²SCAN+rVV10 and HSE06.", "DD-RSH-CAM": 3.27}, {"member": "Mo", "r²SCAN+rVV10": 2.14, "HSE06": 2.11, "DD-RSH-CAM": 2.38}, {"member": "Ru", "r²SCAN+rVV10": 1.84, "HSE06": 1.74, "DD-RSH-CAM": 2.11}, {"member": "Rh", "r²SCAN+rVV10": 1.92, "HSE06": 1.75, "DD-RSH-CAM": 2.0}, {"member": "Pd", "r²SCAN+rVV10": 1.43, "HSE06": 1.24, "DD-RSH-CAM": 1.39}, {"member": "Ag", "note": "It rests on a trapped carrier's orbital in r²SCAN+rVV10.", "r²SCAN+rVV10": 0.87, "HSE06": 0.53, "DD-RSH-CAM": 0.71}, {"member": "In", "note": "It isn't settled in r²SCAN+rVV10.", "HSE06": 2.27, "DD-RSH-CAM": 2.64}, {"member": "Sn", "note": "None was found in r²SCAN+rVV10 and HSE06.", "DD-RSH-CAM": 3.23}, {"member": "Sb", "r²SCAN+rVV10": 2.22, "HSE06": 2.12, "DD-RSH-CAM": 2.44}, {"member": "La", "note": "None is counted, though there may be one, in r²SCAN+rVV10. It isn't settled in HSE06 and DD-RSH-CAM."}, {"member": "Ce", "note": "None was found in r²SCAN+rVV10 and HSE06.", "DD-RSH-CAM": 3.35}, {"member": "Gd", "note": "None is counted, though there may be one, in r²SCAN+rVV10 and HSE06. Its 4f electrons are held in the core.", "DD-RSH-CAM": 3.21}, {"member": "Er", "note": "None was found in r²SCAN+rVV10 and HSE06. Its 4f electrons are held in the core.", "DD-RSH-CAM": 3.24}, {"member": "Hf", "note": "None was found in each method."}, {"member": "Ta", "note": "None was found in each method."}, {"member": "W", "r²SCAN+rVV10": 2.43, "HSE06": 2.44, "DD-RSH-CAM": 2.72}, {"member": "Re", "note": "None was found in each method."}, {"member": "Ir", "r²SCAN+rVV10": 2.12, "HSE06": 2.05, "DD-RSH-CAM": 2.38}, {"member": "Pt", "r²SCAN+rVV10": 1.67, "HSE06": 1.55, "DD-RSH-CAM": 1.81}, {"member": "Au", "note": "It rests on a trapped carrier's orbital in r²SCAN+rVV10. It isn't settled in DD-RSH-CAM.", "r²SCAN+rVV10": 1.12, "HSE06": 0.78}, {"member": "Pb", "note": "None was found in each method."}, {"member": "Bi", "r²SCAN+rVV10": 2.32, "HSE06": 2.22, "DD-RSH-CAM": 2.54}], "agreement": {"margin": 0.05, "all methods": {"on_each_member's_sign": {"agree": 27, "disagree": 0}, "on_each_pair's_order": {"agree": 292, "disagree": 26, "too_close_to_tell": 21}}, "HSE06 against DD-RSH-CAM": {"on_each_member's_sign": {"agree": 24, "disagree": 0}, "on_each_pair's_order": {"agree": 238, "disagree": 21, "too_close_to_tell": 17}, "mean_difference": -0.39, "mean_absolute_difference_as_percent_of_the_mean_size": 18.6, "mean_absolute_difference_in_changes_between_members_as_percent_of_their_mean_size": 25.4}, "r²SCAN+rVV10 against DD-RSH-CAM": {"on_each_member's_sign": {"agree": 20, "disagree": 0}, "on_each_pair's_order": {"agree": 160, "disagree": 18, "too_close_to_tell": 12}, "mean_difference": -0.259, "mean_absolute_difference_as_percent_of_the_mean_size": 15.1, "mean_absolute_difference_in_changes_between_members_as_percent_of_their_mean_size": 38.0}}}, {"quantity": "formation energy from the elements at 0 K, with the Fermi level in mid-gap, in eV", "methods_and_checks": ["The guest comes from its element at 0 K, and any atom that it replaces returns to its own, so no compound limits their chemical potentials. The Fermi level is in the middle of HSE06's gap, and each method has its own lowest charge there. The elements have r²SCAN's structures and magnetic orders in each method, but for weak moments and moves worth under 0.05 eV, and any change that r²SCAN found in a larger supercell is added in each. Unless it's noted otherwise, the r²SCAN and rev-vdW-DF2 values are VASP's, shifted by our DFT code's difference from it on single points in r²SCAN. The HSE06 value comes from the same code and supercells as its levels, with no dispersion forces. The rev-vdW-DF2 value comes from single points in VASP on r²SCAN's structures and spins, at each charge within 0.5 eV of the lowest in r²SCAN. HSE06's and rev-vdW-DF2's formation energies haven't been checked against measurements."], "members": [{"member": "Li", "r²SCAN+rVV10": -0.51, "HSE06": -0.42, "rev-vdW-DF2": -0.58}, {"member": "Be", "r²SCAN+rVV10": 0.49, "HSE06": 0.5, "rev-vdW-DF2": 0.28}, {"member": "B", "HSE06": 3.22}, {"member": "C", "r²SCAN+rVV10": 6.11, "HSE06": 6.46, "rev-vdW-DF2": 5.49}, {"member": "Na", "r²SCAN+rVV10": -0.18, "HSE06": 0.0, "rev-vdW-DF2": -0.09}, {"member": "Al", "r²SCAN+rVV10": 0.12, "HSE06": 0.14, "rev-vdW-DF2": -0.01}, {"member": "Si", "note": "The charge in mid-gap is +1 in r²SCAN+rVV10, +1 in HSE06, 0 in rev-vdW-DF2.", "r²SCAN+rVV10": 2.57, "HSE06": 2.67, "rev-vdW-DF2": 2.19}, {"member": "P", "r²SCAN+rVV10": 3.13, "HSE06": 3.31, "rev-vdW-DF2": 2.62}, {"member": "K", "r²SCAN+rVV10": 0.19, "HSE06": 0.43, "rev-vdW-DF2": 0.28}, {"member": "Ca", "r²SCAN+rVV10": -1.93, "HSE06": -1.74, "rev-vdW-DF2": -1.76}, {"member": "Sc", "note": "HSE06's value rests on elemental Sc, and a hybrid is poorly suited to a metal with partly filled d bands.", "r²SCAN+rVV10": -1.3, "HSE06": -1.24, "rev-vdW-DF2": -1.12}, {"member": "Ti", "note": "The charge in mid-gap is 0 in r²SCAN+rVV10, 0 in HSE06, +1 in rev-vdW-DF2. HSE06's value rests on elemental Ti, and a hybrid is poorly suited to a metal with partly filled d bands.", "r²SCAN+rVV10": 0.34, "HSE06": -0.1, "rev-vdW-DF2": 0.66}, {"member": "V", "note": "The charge in mid-gap is 0 in r²SCAN+rVV10, 0 in HSE06, +1 in rev-vdW-DF2. HSE06's value rests on elemental V, and a hybrid is poorly suited to a metal with partly filled d bands.", "r²SCAN+rVV10": 0.94, "HSE06": 0.04, "rev-vdW-DF2": 1.56}, {"member": "Cr", "note": "HSE06's value rests on elemental Cr, and a hybrid is poorly suited to a magnetic metal.", "r²SCAN+rVV10": 1.22, "HSE06": 0.7, "rev-vdW-DF2": 1.65}, {"member": "Mn", "note": "HSE06's value rests on elemental Mn, and a hybrid is poorly suited to a magnetic metal.", "r²SCAN+rVV10": -0.12, "HSE06": -0.82, "rev-vdW-DF2": 0.57}, {"member": "Fe", "note": "HSE06's value rests on elemental Fe, and a hybrid is poorly suited to a magnetic metal.", "r²SCAN+rVV10": 1.4, "HSE06": 0.46, "rev-vdW-DF2": 1.66}, {"member": "Co", "note": "HSE06's value rests on elemental Co, and a hybrid is poorly suited to a magnetic metal.", "r²SCAN+rVV10": 1.35, "HSE06": 0.3, "rev-vdW-DF2": 1.75}, {"member": "Ni", "note": "HSE06's value rests on elemental Ni, and a hybrid is poorly suited to a magnetic metal.", "r²SCAN+rVV10": 1.61, "HSE06": 0.86, "rev-vdW-DF2": 1.79}, {"member": "Cu", "r²SCAN+rVV10": 1.43, "HSE06": 1.07, "rev-vdW-DF2": 1.15}, {"member": "Zn", "r²SCAN+rVV10": 0.08, "HSE06": -0.01, "rev-vdW-DF2": -0.03}, {"member": "Ga", "HSE06": 0.58}, {"member": "Ge", "r²SCAN+rVV10": 1.83, "HSE06": 1.85, "rev-vdW-DF2": 1.34}, {"member": "As", "r²SCAN+rVV10": 2.44, "HSE06": 2.59, "rev-vdW-DF2": 1.98}, {"member": "Y", "note": "HSE06's value rests on elemental Y, and a hybrid is poorly suited to a metal with partly filled d bands.", "r²SCAN+rVV10": -1.69, "HSE06": -1.6, "rev-vdW-DF2": -1.4}, {"member": "Zr", "note": "HSE06's value rests on elemental Zr, and a hybrid is poorly suited to a metal with partly filled d bands.", "r²SCAN+rVV10": 0.51, "HSE06": 0.54, "rev-vdW-DF2": 0.78}, {"member": "Nb", "note": "HSE06's value rests on elemental Nb, and a hybrid is poorly suited to a metal with partly filled d bands.", "r²SCAN+rVV10": 1.97, "HSE06": 1.88, "rev-vdW-DF2": 2.35}, {"member": "Mo", "note": "The charge in mid-gap is 0 in r²SCAN+rVV10, 0 in HSE06, +1 in rev-vdW-DF2. HSE06's value rests on elemental Mo, and a hybrid is poorly suited to a metal with partly filled d bands.", "r²SCAN+rVV10": 3.32, "HSE06": 3.0, "rev-vdW-DF2": 3.7}, {"member": "Ru", "note": "HSE06's value rests on elemental Ru, and a hybrid is poorly suited to a metal with partly filled d bands.", "r²SCAN+rVV10": 3.24, "HSE06": 2.56, "rev-vdW-DF2": 3.64}, {"member": "Rh", "note": "HSE06's value rests on elemental Rh, and a hybrid is poorly suited to a metal with partly filled d bands.", "r²SCAN+rVV10": 2.33, "HSE06": 1.73, "rev-vdW-DF2": 2.47}, {"member": "Pd", "note": "The charge in mid-gap is 0 in r²SCAN+rVV10, −1 in HSE06, −1 in rev-vdW-DF2. HSE06's value rests on elemental Pd, and a hybrid is poorly suited to a metal with partly filled d bands.", "r²SCAN+rVV10": 2.18, "HSE06": 1.69, "rev-vdW-DF2": 2.0}, {"member": "Ag", "r²SCAN+rVV10": 1.27, "HSE06": 1.06, "rev-vdW-DF2": 1.09}, {"member": "In", "HSE06": 0.42}, {"member": "Sn", "r²SCAN+rVV10": 1.52, "HSE06": 1.61, "rev-vdW-DF2": 1.18}, {"member": "Sb", "r²SCAN+rVV10": 2.17, "HSE06": 2.31, "rev-vdW-DF2": 1.85}, {"member": "La", "note": "HSE06's value rests on elemental La, and a hybrid is poorly suited to a metal with partly filled d bands.", "r²SCAN+rVV10": -1.72, "HSE06": -1.65, "rev-vdW-DF2": -1.33}, {"member": "Ce", "note": "HSE06's value rests on elemental Ce, and a hybrid is poorly suited to a metal with partly filled d bands.", "r²SCAN+rVV10": -1.4, "HSE06": -2.25, "rev-vdW-DF2": -0.71}, {"member": "Gd", "note": "The 4f electrons of Gd are held in the core, in the metal too, which may move all these values alike by some tenths of an eV. Its 4f electrons are held in the core.", "r²SCAN+rVV10": -1.63, "HSE06": -1.55, "rev-vdW-DF2": -1.28}, {"member": "Er", "note": "The 4f electrons of Er are held in the core, in the metal too, which may move all these values alike by some tenths of an eV. Its 4f electrons are held in the core.", "r²SCAN+rVV10": -1.57, "HSE06": -1.5, "rev-vdW-DF2": -1.26}, {"member": "Hf", "note": "HSE06's value rests on elemental Hf, and a hybrid is poorly suited to a metal with partly filled d bands.", "r²SCAN+rVV10": 0.99, "HSE06": 1.08, "rev-vdW-DF2": 1.07}, {"member": "Ta", "note": "HSE06's value rests on elemental Ta, and a hybrid is poorly suited to a metal with partly filled d bands.", "r²SCAN+rVV10": 2.8, "HSE06": 2.72, "rev-vdW-DF2": 3.1}, {"member": "W", "note": "HSE06's value rests on elemental W, and a hybrid is poorly suited to a metal with partly filled d bands.", "r²SCAN+rVV10": 4.61, "HSE06": 4.52, "rev-vdW-DF2": 4.76}, {"member": "Re", "note": "HSE06's value rests on elemental Re, and a hybrid is poorly suited to a metal with partly filled d bands.", "r²SCAN+rVV10": 4.62, "HSE06": 4.16, "rev-vdW-DF2": 5.05}, {"member": "Ir", "note": "HSE06's value rests on elemental Ir, and a hybrid is poorly suited to a metal with partly filled d bands.", "r²SCAN+rVV10": 3.43, "HSE06": 2.98, "rev-vdW-DF2": 3.49}, {"member": "Pt", "note": "HSE06's value rests on elemental Pt, and a hybrid is poorly suited to a metal with partly filled d bands.", "r²SCAN+rVV10": 2.57, "HSE06": 2.22, "rev-vdW-DF2": 2.44}, {"member": "Au", "r²SCAN+rVV10": 1.75, "HSE06": 1.49, "rev-vdW-DF2": 1.5}, {"member": "Pb", "r²SCAN+rVV10": 0.95, "HSE06": 1.07, "rev-vdW-DF2": 0.91}, {"member": "Bi", "r²SCAN+rVV10": 1.61, "HSE06": 1.76, "rev-vdW-DF2": 1.41}], "agreement": {"margin": 0.1, "all methods": {"on_each_member's_sign": {"agree": 38, "disagree": 1, "too_close_to_tell": 5}, "on_each_pair's_order": {"agree": 807, "disagree": 87, "too_close_to_tell": 52}}, "r²SCAN+rVV10 against HSE06": {"on_each_member's_sign": {"agree": 40, "disagree": 0, "too_close_to_tell": 4}, "on_each_pair's_order": {"agree": 852, "disagree": 40, "too_close_to_tell": 54}, "mean_difference": 0.185, "mean_absolute_difference_as_percent_of_the_mean_size": 18.2, "mean_absolute_difference_in_changes_between_members_as_percent_of_their_mean_size": 20.0}, "rev-vdW-DF2 against HSE06": {"on_each_member's_sign": {"agree": 38, "disagree": 1, "too_close_to_tell": 5}, "on_each_pair's_order": {"agree": 810, "disagree": 82, "too_close_to_tell": 54}, "mean_difference": 0.257, "mean_absolute_difference_as_percent_of_the_mean_size": 30.7, "mean_absolute_difference_in_changes_between_members_as_percent_of_their_mean_size": 34.4}}}, {"quantity": "its charge with the Fermi level in mid-gap", "methods_and_checks": ["Each member is one guest atom in a supercell at one k-point, corrected for the cell's size, and usually by a larger cell in r²SCAN, which in narrow gaps has four. With VASP its structures were searched for in PBEsol and relaxed in r²SCAN, with rVV10 where that is named. The hybrids HSE06 and DD-RSH-CAM, in our DFT code, start mainly from those and from each other's, and r²SCAN's levels are set against HSE06's band edges, so the three aren't independent. Spin–orbit coupling is left out. Where an element has several sites, members may be on different ones. A value that isn't settled is left out, and the members' own records have further doubts. On 104 measured levels r²SCAN was 14% of the gap off on average, which passed our mark. It missed on 3d metals on a site and in Ge. On 105 measured levels HSE06 was 13% of the gap off on average, which passed our mark. It missed on 3d metals on a site, on interstitials and in Ge. On 98 measured levels DD-RSH-CAM was 16% of the gap off on average, which passed our mark. It missed on 3d metals on a site, on interstitials, in Ge, on single acceptors, on interstitial hydrogen and on 3d metals. The tests of the method as it's run here weren't blind: the calculation, and our rules for which values count, were refined after results on those cases had been seen, though nothing was fitted to them. In earlier blind tests against measurement, all three passed our mark on hydrogen and missed it on single donors, and r²SCAN passed it on 3d metals and missed it on single acceptors. In the tallies, a charge of 0 or two equal charges count as too close to tell."], "members": [{"member": "Li", "r²SCAN+rVV10": -1.0, "HSE06": -1.0, "DD-RSH-CAM": -1.0}, {"member": "Be", "r²SCAN+rVV10": 0.0, "HSE06": 0.0, "DD-RSH-CAM": 0.0}, {"member": "B", "HSE06": 1.0, "DD-RSH-CAM": 1.0}, {"member": "C", "r²SCAN+rVV10": 0.0, "HSE06": 0.0, "DD-RSH-CAM": 0.0}, {"member": "Na", "r²SCAN+rVV10": -1.0, "HSE06": -1.0, "DD-RSH-CAM": -1.0}, {"member": "Al", "r²SCAN+rVV10": 1.0, "HSE06": 1.0, "DD-RSH-CAM": 1.0}, {"member": "Si", "r²SCAN+rVV10": 1.0, "HSE06": 1.0, "DD-RSH-CAM": 1.0}, {"member": "P", "r²SCAN+rVV10": 1.0, "HSE06": 1.0, "DD-RSH-CAM": 1.0}, {"member": "K", "r²SCAN+rVV10": -1.0, "HSE06": -1.0, "DD-RSH-CAM": -1.0}, {"member": "Ca", "r²SCAN+rVV10": 0.0, "HSE06": 0.0, "DD-RSH-CAM": 0.0}, {"member": "Sc", "r²SCAN+rVV10": 1.0, "HSE06": 1.0, "DD-RSH-CAM": 1.0}, {"member": "Ti", "r²SCAN+rVV10": 0.0, "HSE06": 0.0, "DD-RSH-CAM": 0.0}, {"member": "V", "r²SCAN+rVV10": 0.0, "HSE06": 0.0, "DD-RSH-CAM": 0.0}, {"member": "Cr", "r²SCAN+rVV10": 0.0, "HSE06": 0.0, "DD-RSH-CAM": 0.0}, {"member": "Mn", "r²SCAN+rVV10": 0.0, "HSE06": 0.0, "DD-RSH-CAM": 0.0}, {"member": "Fe", "r²SCAN+rVV10": 0.0, "HSE06": 0.0, "DD-RSH-CAM": 0.0}, {"member": "Co", "r²SCAN+rVV10": 0.0, "HSE06": 0.0, "DD-RSH-CAM": 0.0}, {"member": "Ni", "r²SCAN+rVV10": 0.0, "HSE06": 0.0, "DD-RSH-CAM": 0.0}, {"member": "Cu", "r²SCAN+rVV10": -1.0, "HSE06": -1.0}, {"member": "Zn", "r²SCAN+rVV10": 0.0, "HSE06": 0.0, "DD-RSH-CAM": 0.0}, {"member": "Ga", "HSE06": 1.0, "DD-RSH-CAM": 1.0}, {"member": "Ge", "r²SCAN+rVV10": 0.0, "HSE06": 0.0, "DD-RSH-CAM": 0.0}, {"member": "As", "r²SCAN+rVV10": 1.0, "HSE06": 1.0, "DD-RSH-CAM": 1.0}, {"member": "Y", "r²SCAN+rVV10": 1.0, "HSE06": 1.0, "DD-RSH-CAM": 1.0}, {"member": "Zr", "r²SCAN+rVV10": 1.0, "HSE06": 1.0, "DD-RSH-CAM": 1.0}, {"member": "Nb", "r²SCAN+rVV10": 1.0, "HSE06": 1.0, "DD-RSH-CAM": 1.0}, {"member": "Mo", "r²SCAN+rVV10": 0.0, "HSE06": 0.0, "DD-RSH-CAM": 0.0}, {"member": "Ru", "r²SCAN+rVV10": 0.0, "HSE06": 0.0, "DD-RSH-CAM": 0.0}, {"member": "Rh", "r²SCAN+rVV10": 0.0, "HSE06": 0.0, "DD-RSH-CAM": 0.0}, {"member": "Pd", "r²SCAN+rVV10": 0.0, "HSE06": -1.0, "DD-RSH-CAM": -1.0}, {"member": "Ag", "r²SCAN+rVV10": -1.0, "HSE06": -1.0}, {"member": "In", "HSE06": 1.0, "DD-RSH-CAM": 1.0}, {"member": "Sn", "r²SCAN+rVV10": 0.0, "HSE06": 0.0, "DD-RSH-CAM": 0.0}, {"member": "Sb", "r²SCAN+rVV10": 1.0, "HSE06": 1.0, "DD-RSH-CAM": 1.0}, {"member": "La", "r²SCAN+rVV10": 1.0, "HSE06": 1.0, "DD-RSH-CAM": 1.0}, {"member": "Ce", "r²SCAN+rVV10": 1.0, "HSE06": 1.0, "DD-RSH-CAM": 1.0}, {"member": "Gd", "note": "Its 4f electrons are held in the core.", "r²SCAN+rVV10": 1.0, "HSE06": 1.0, "DD-RSH-CAM": 1.0}, {"member": "Er", "note": "Its 4f electrons are held in the core.", "r²SCAN+rVV10": 1.0, "HSE06": 1.0, "DD-RSH-CAM": 1.0}, {"member": "Hf", "r²SCAN+rVV10": 2.0, "HSE06": 2.0, "DD-RSH-CAM": 1.0}, {"member": "Ta", "r²SCAN+rVV10": 1.0, "HSE06": 1.0, "DD-RSH-CAM": 1.0}, {"member": "W", "r²SCAN+rVV10": 1.0, "HSE06": 1.0, "DD-RSH-CAM": 1.0}, {"member": "Re", "r²SCAN+rVV10": 0.0, "HSE06": 0.0, "DD-RSH-CAM": 0.0}, {"member": "Ir", "r²SCAN+rVV10": 0.0, "HSE06": 0.0, "DD-RSH-CAM": 0.0}, {"member": "Pt", "r²SCAN+rVV10": 0.0, "HSE06": 0.0, "DD-RSH-CAM": 0.0}, {"member": "Au", "r²SCAN+rVV10": -1.0, "HSE06": -1.0}, {"member": "Pb", "r²SCAN+rVV10": 0.0, "HSE06": 0.0, "DD-RSH-CAM": 0.0}, {"member": "Bi", "r²SCAN+rVV10": 1.0, "HSE06": 1.0, "DD-RSH-CAM": 1.0}], "agreement": {"all methods": {"on_each_member's_sign": {"agree": 26, "disagree": 0, "too_close_to_tell": 21}, "on_each_pair's_order": {"agree": 651, "disagree": 0, "too_close_to_tell": 421}}, "r²SCAN+rVV10 against HSE06": {"on_each_member's_sign": {"agree": 23, "disagree": 0, "too_close_to_tell": 21}, "on_each_pair's_order": {"agree": 595, "disagree": 0, "too_close_to_tell": 351}, "mean_difference": 0.0227, "mean_absolute_difference_as_percent_of_the_mean_size": 4.0, "mean_absolute_difference_in_changes_between_members_as_percent_of_their_mean_size": 5.7}, "DD-RSH-CAM against HSE06": {"on_each_member's_sign": {"agree": 24, "disagree": 0, "too_close_to_tell": 20}, "on_each_pair's_order": {"agree": 560, "disagree": 0, "too_close_to_tell": 386}, "mean_difference": -0.0227, "mean_absolute_difference_as_percent_of_the_mean_size": 4.0, "mean_absolute_difference_in_changes_between_members_as_percent_of_their_mean_size": 6.3}}}, {"quantity": "the distance from the guest to its nearest atom at that charge, in Å", "methods_and_checks": ["It is VASP's, in the first supercell, after a search in PBEsol, and wasn't checked against measurement. Each functional relaxes from the last one's structure, and stops once it's predicted to gain under 8 meV more (16 in r²SCAN, after its first step), so distances may be a few hundredths of an Å off its own minimum, or still the last one's."], "members": [{"member": "Li", "r²SCAN+rVV10": 2.75}, {"member": "Be", "r²SCAN+rVV10": 2.51}, {"member": "C", "r²SCAN+rVV10": 2.44}, {"member": "Na", "r²SCAN+rVV10": 2.94}, {"member": "Al", "r²SCAN+rVV10": 2.67}, {"member": "Si", "r²SCAN+rVV10": 2.71}, {"member": "P", "r²SCAN+rVV10": 2.72}, {"member": "K", "r²SCAN+rVV10": 3.21}, {"member": "Ca", "r²SCAN+rVV10": 3.01}, {"member": "Sc", "r²SCAN+rVV10": 2.79}, {"member": "Ti", "r²SCAN+rVV10": 2.81}, {"member": "V", "r²SCAN+rVV10": 2.76}, {"member": "Cr", "r²SCAN+rVV10": 2.71}, {"member": "Mn", "r²SCAN+rVV10": 2.75}, {"member": "Fe", "r²SCAN+rVV10": 2.68}, {"member": "Co", "r²SCAN+rVV10": 2.63}, {"member": "Ni", "r²SCAN+rVV10": 2.6}, {"member": "Cu", "r²SCAN+rVV10": 2.61}, {"member": "Zn", "r²SCAN+rVV10": 2.67}, {"member": "Ge", "r²SCAN+rVV10": 2.89}, {"member": "As", "r²SCAN+rVV10": 2.78}, {"member": "Y", "r²SCAN+rVV10": 2.94}, {"member": "Zr", "r²SCAN+rVV10": 2.82}, {"member": "Nb", "r²SCAN+rVV10": 2.74}, {"member": "Mo", "r²SCAN+rVV10": 2.79}, {"member": "Ru", "r²SCAN+rVV10": 2.73}, {"member": "Rh", "r²SCAN+rVV10": 2.68}, {"member": "Pd", "r²SCAN+rVV10": 2.68}, {"member": "Ag", "r²SCAN+rVV10": 2.78}, {"member": "Sn", "r²SCAN+rVV10": 3.04}, {"member": "Sb", "r²SCAN+rVV10": 2.98}, {"member": "La", "r²SCAN+rVV10": 3.07}, {"member": "Ce", "r²SCAN+rVV10": 3.03}, {"member": "Gd", "note": "Its 4f electrons are held in the core.", "r²SCAN+rVV10": 2.96}, {"member": "Er", "note": "Its 4f electrons are held in the core.", "r²SCAN+rVV10": 2.91}, {"member": "Hf", "r²SCAN+rVV10": 2.75}, {"member": "Ta", "r²SCAN+rVV10": 2.73}, {"member": "W", "r²SCAN+rVV10": 2.71}, {"member": "Re", "r²SCAN+rVV10": 2.77}, {"member": "Ir", "r²SCAN+rVV10": 2.67}, {"member": "Pt", "r²SCAN+rVV10": 2.64}, {"member": "Au", "r²SCAN+rVV10": 2.74}, {"member": "Pb", "r²SCAN+rVV10": 3.1}, {"member": "Bi", "r²SCAN+rVV10": 3.02}]}]}